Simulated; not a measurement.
{"material": "I-42d AgInS₂(101) on Fm-3m Mg₂Si(110)", "family": "junctions of semiconductors and insulators", "design": {"substrate": "Mg2Si", "film": "AgInS2", "fit": 1}, "method": "One abrupt interface between two stoichiometric slabs in vacuum, at 0 K, with the film strained to the substrate. Indices are on the axes of each space group's standard setting. Each crystal was relaxed beforehand in r²SCAN+rVV10 in VASP. The learned potential PET-MAD ranked its faces and endings, and with D3 chose the arrangement, and but for magnetic metals and some other magnets set the film's thinning and inner displacements and each slab's far face, which DFT holds as they are. r²SCAN+rVV10 in our DFT code (PAW, 480 eV, dipole correction) relaxed up to 6 Å on each side of the interface, and the same atoms of each slab alone, for up to three pairs of endings. The values are those of the pair with the highest work of separation less the cost of its two cuts, which is the potential's less what the bare slabs gain in DFT. Band edges are those of the unstrained bulk crystals in HSE06, plus any spin–orbit shift from r²SCAN in VASP, lined up by the atoms' potentials in each slab's middle, and followed to the interface along any field there.", "check_against_measurements": {"summary": "The valence offsets were compared with published measurements on 103 pairs, whatever face was measured, and the conduction offsets on 40, many of them derived from measured gaps. They were 0.91 and 0.93 eV off (root mean square). Half of the valence offsets were within 0.38 eV, but 19 missed by over 1 eV, and the worst by 3.9 eV. Sorted afterwards, those with a face that is said to be made neutral by a partly filled plane, or with a warning of a field, did no better than predicting no change, and those with a gap of over 6 eV were about 1.2 eV off. The work and the dipole are unchecked. About a fifth of the library was added after this comparison: most of its magnets, ordered alloys and semimetals, every crystal of over 24 atoms, and those with Pr, Nd or a noble gas.", "properties": {"valence offset": {"bar": "missed, with a mean error in a change of 0.92 eV, against a bar of 0.35 and 1.76 for predicting no change", "least_change_taken_as_resolved": "0.95 eV"}, "conduction offset": {"bar": "missed, with a mean error in a change of 0.70 eV, against a bar of 0.35 and 1.42 for predicting no change", "least_change_taken_as_resolved": "0.95 eV"}}}, "known_limit": "Our DFT code often warns that a k-mesh, which is shifted off Γ, lacks the crystal's symmetry. For 107 bulk crystals with that warning, the HSE06 gaps were within 0.1 eV of VASP's. Its effect on the slabs is untested.", "warnings": ["Nothing tests how far the two crystals would react in time, or whether this interface could be grown. Other faces, endings or oxygen contents can give very different values."], "caution": "Some of these results are doubtful; see the notes after them.", "substrate": {"formula": "Mg2Si", "space_group": "Fm-3m", "lattice_lengths_A": [6.322, 6.322, 6.322], "face": "(110)", "cells_in_the_ending": 1, "outer_planes_before_relaxing": "Mg₂Si, Mg₂Si at 2.2 Å", "on_the_relaxed_bare_face": "each element's outermost atom lies at a depth of 0.0 Å for Si and 0.1 Å for Mg", "hse06_gap_eV": 0.54, "r2scan_rvv10_gap_without_spin_orbit_coupling_eV": 0.4, "spin_orbit_coupling_included": false, "bare_ionisation_energy_eV": 4.2, "bare_electron_affinity_eV": 3.66}, "film": {"formula": "AgInS2", "space_group": "I-42d", "lattice_lengths_A": [5.877, 5.877, 11.228], "face": "(101)", "cells_in_the_ending": 1, "outer_planes_before_relaxing": "S, In at 0.6 Å, S at 1.2 Å, In at 1.9 Å", "on_the_relaxed_bare_face": "each element's outermost atom lies at a depth of 0.0 Å for S, 1.2 Å for In and 3.0 Å for Ag", "note": "The lattice lengths are the unstrained crystal's, and the bare levels the strained film's.", "hse06_gap_eV": 1.45, "r2scan_rvv10_gap_without_spin_orbit_coupling_eV": 0.78, "spin_orbit_coupling_included": true, "bare_ionisation_energy_eV": 6.41, "bare_electron_affinity_eV": 4.96}, "fit": "3 cells of AgInS₂(101) on 4 of Mg₂Si(110), with [13-1] along [1-1-1], in 113.0 Å² and 240 atoms; the film is strained by +1.4% and −0.2% in the plane and −0.8% along its normal", "values": {"valence_offset_eV": -1.33, "conduction_offset_eV": -0.41, "work_of_separation_J_per_m2": 1.25, "shortest_distance_across_A": 2.48, "interface_dipole_eV": 0.88, "alignment": "staggered (type II), with the lower conduction edge in AgInS₂ and the higher valence edge in Mg₂Si"}, "standard_errors": {"valence_offset_eV": 0.2, "conduction_offset_eV": 0.2, "interface_dipole_eV": 0.23, "shortest_distance_across_A": 0.02}, "definitions": {"valence_offset_eV": "The film's valence edge less the substrate's.", "conduction_offset_eV": "The film's conduction edge less the substrate's.", "work_of_separation_J_per_m2": "The energy to part the interface into two relaxed slabs, with the film still strained.", "shortest_distance_across_A": "The shortest distance between an atom of the substrate and one of the film.", "interface_dipole_eV": "How far joining raises the film's levels against the substrate's, from where a common vacuum level puts them.", "standard_errors": "Rough allowances for tied endings, a field in a slab, charge in r²SCAN's bands or a semimetal's gap on the k-mesh. They aren't statistical, and leave out the method's own error."}, "search": ["the learned potential PET-MAD, with D3's dispersion, relaxed 32 placings of 2 pairs of endings, and has a work of separation of 1.29 J/m² for this one", "Mg₂Si ends, before relaxing and in one cell of its face, in Mg₂Si, Mg₂Si at 2.2 Å", "AgInS₂ ends, before relaxing and in one cell of its face, in S, In at 0.6 Å, S at 1.2 Å, In at 1.9 Å"], "other_endings": ["in the same DFT with AgInS₂ ending in Ag, S at 0.7 Å, Ag at 1.3 Å, S at 2.0 Å, which ranks 0.00 J/m² behind: valence offset −1.41 eV, conduction offset −0.49 eV, dipole +0.66 eV and work of separation 1.25 J/m², with a bare ionisation energy of 6.27 eV for AgInS₂ and Ag–Si nearest across (its joined cell's furthest atom, of Ag, moved 1.88 Å; less sure, for charge in r²SCAN's own bands and a rearranged joined cell)", "another pair of endings ties with the first, in this ranking or in the potential's alone, so its values could have come first"], "bonding": "shortest distance across 2.48 Å (S–Mg, the film's atom first); contacts within 1.17 times their covalent radii and 0.7 Å of both atoms' shortest: S–Mg 8.0 per nm² at 2.48–2.83 Å, In–Si 2.7 per nm² at 2.53–2.63 Å, In–Mg 2.7 per nm² at 3.07–3.26 Å", "structure": {"cell_A": [[8.94, 6.322, 0.0], [-8.94, 6.322, 0.0], [0.0, 0.0, 60.48]], "symbols": "Mg Mg Si Mg Mg Si Mg Mg Si Mg Mg Si Mg Mg Si Mg Mg Si Mg Mg Si Mg Mg Si Mg Mg Si Mg Mg Si Mg Mg Si Mg Mg Si Mg Mg Si Mg Mg Si Mg Mg Si Mg Mg Si Mg Mg Si Mg Mg Si Mg Mg Si Mg Mg Si Mg Mg Si Mg Mg Si Mg Mg Si Mg Mg Si Mg Mg Si Mg Mg Si Mg Mg Si Mg Mg Si Mg Mg Si Mg Mg Si Mg Mg Si Mg Mg Si Mg Mg Si Mg Mg Si Mg Mg Si Mg Mg Si Mg Mg Si Mg Mg Si Mg Mg Si Mg Mg Si Ag S Ag S In S In S Ag S Ag S In S In S Ag S Ag S In S In S Ag S Ag S In S In S Ag S Ag S In S In S Ag S Ag S In S In S Ag S Ag S In S In S Ag S Ag S In S In S Ag S Ag S In S In S Ag S Ag S In S In S Ag S Ag S In S In S Ag S Ag S In S In S Ag S Ag S In S In S Ag S Ag S In S In S Ag S Ag S In S In S", "substrate_atoms": 120, "positions_from_the_learned_potential_A": [[4.47, 4.61, 7.05], [-4.47, 8.03, 7.04], [-2.24, 9.48, 6.92], [-2.23, 7.93, 9.16], [-2.23, 11.04, 9.16], [-4.47, 6.32, 9.14], [4.47, 4.74, 11.42], [-4.47, 7.9, 11.42], [-2.24, 9.48, 11.42], [-2.24, 7.9, 13.65], [6.71, 4.74, 13.65], [-4.47, 6.32, 13.65], [4.47, 4.74, 15.89], [-4.47, 7.9, 15.89], [-2.24, 9.48, 15.89], [-2.24, 7.9, 18.12], [6.71, 4.74, 18.12], [-4.47, 6.32, 18.12], [4.47, 4.74, 20.36], [-4.47, 7.9, 20.36], [-2.24, 9.48, 20.36], [-2.24, 7.9, 22.6], [-2.22, 11.06, 22.59], [-4.47, 6.32, 22.6], [4.48, 4.75, 24.74], [-4.45, 7.95, 24.83], [-2.23, 9.5, 24.83], [-2.08, 7.83, 26.94], [6.55, 4.72, 27.34], [-4.34, 6.36, 27.03], [-0.0, 4.61, 7.05], [-0.0, 1.7, 7.04], [2.23, 3.16, 6.92], [2.24, 1.61, 9.16], [2.24, 4.72, 9.16], [-8.94, 6.32, 9.14], [0.0, 4.74, 11.42], [0.0, 1.58, 11.42], [2.24, 3.16, 11.42], [2.24, 1.58, 13.65], [2.24, 4.74, 13.65], [0.0, 0.0, 13.65], [-0.0, 4.74, 15.89], [0.0, 1.58, 15.89], [2.24, 3.16, 15.89], [2.24, 1.58, 18.12], [2.24, 4.74, 18.12], [0.0, 0.0, 18.12], [0.0, 4.74, 20.36], [0.0, 1.58, 20.36], [2.24, 3.16, 20.36], [-6.71, 7.88, 22.59], [2.24, 4.74, 22.57], [-0.01, 12.63, 22.6], [0.0, 4.66, 24.77], [-0.08, 1.61, 24.81], [2.23, 3.12, 24.77], [2.13, 1.56, 26.95], [2.4, 4.68, 27.05], [-0.12, 0.09, 27.1], [-0.0, 10.93, 7.05], [-0.0, 8.03, 7.04], [2.23, 9.48, 6.92], [2.24, 7.93, 9.16], [2.24, 11.04, 9.16], [0.0, 6.32, 9.14], [0.0, 11.06, 11.42], [-0.0, 7.9, 11.42], [2.24, 9.48, 11.42], [2.24, 7.9, 13.65], [-6.71, 4.74, 13.65], [0.0, 6.32, 13.65], [0.0, 11.06, 15.89], [-0.0, 7.9, 15.89], [2.24, 9.48, 15.89], [2.24, 7.9, 18.12], [-6.71, 4.74, 18.12], [0.0, 6.32, 18.12], [0.0, 11.06, 20.36], [-0.0, 7.9, 20.36], [2.24, 9.48, 20.36], [2.23, 7.9, 22.57], [-6.71, 4.76, 22.63], [0.01, 6.33, 22.56], [-0.09, 11.1, 24.92], [0.01, 7.95, 24.74], [2.21, 9.6, 24.92], [2.35, 7.67, 26.69], [-6.76, 4.84, 27.32], [0.11, 6.23, 26.84], [-4.47, 4.61, 7.05], [4.47, 8.03, 7.04], [-2.24, 3.16, 6.92], [-2.23, 1.61, 9.16], [-2.23, 4.72, 9.16], [4.47, 6.32, 9.14], [-4.47, 4.74, 11.42], [4.47, 7.9, 11.42], [-2.24, 3.16, 11.42], [6.71, 7.9, 13.65], [-2.24, 4.74, 13.65], [4.47, 6.32, 13.65], [-4.47, 4.74, 15.89], [4.47, 7.9, 15.89], [-2.24, 3.16, 15.89], [-2.24, 1.58, 18.12], [-2.24, 4.74, 18.12], [4.47, 6.32, 18.12], [-4.47, 4.74, 20.36], [4.47, 7.9, 20.36], [-2.24, 3.16, 20.36], [-2.23, 1.59, 22.57], [-2.25, 4.75, 22.58], [4.46, 6.32, 22.49], [-4.41, 4.72, 24.91], [4.48, 7.89, 24.66], [-2.24, 3.2, 24.76], [6.43, 7.94, 26.84], [-2.0, 4.86, 27.97], [4.45, 6.29, 26.79], [3.84, 4.27, 52.94], [-3.88, 5.71, 53.56], [0.67, 0.73, 52.19], [-0.39, 3.09, 51.85], [-4.91, 5.12, 51.44], [-6.36, 7.0, 50.65], [-5.0, 8.97, 50.01], [2.43, 4.52, 49.43], [-7.99, 6.46, 48.75], [-0.61, 2.05, 48.09], [0.96, 3.95, 47.43], [-6.49, 5.91, 46.75], [-5.0, 7.79, 46.14], [2.53, 3.4, 45.51], [0.96, 11.65, 44.87], [-3.5, 7.22, 44.26], [0.95, 2.86, 43.58], [-6.57, 4.76, 42.92], [-5.0, 6.67, 42.27], [2.45, 2.31, 41.59], [3.94, 4.19, 40.98], [-3.43, 6.12, 40.34], [0.96, 1.73, 39.7], [-0.52, 3.61, 39.09], [-5.01, 5.58, 38.41], [-6.57, 7.48, 37.75], [3.94, 3.07, 37.1], [-3.51, 5.03, 36.42], [-7.98, 6.91, 35.81], [-0.45, 2.52, 35.17], [0.96, 4.45, 34.53], [-6.53, 6.28, 33.89], [-5.31, 8.44, 33.53], [2.42, 4.1, 32.57], [1.07, 11.8, 31.82], [-3.76, 7.8, 31.47], [0.86, 3.48, 30.77], [-6.38, 5.03, 29.83], [-4.87, 7.12, 29.4], [2.5, 2.98, 28.94], [0.86, 10.59, 52.94], [2.08, 5.71, 53.56], [-2.31, 7.05, 52.19], [-3.37, 9.41, 51.85], [1.05, 5.12, 51.44], [-0.4, 7.0, 50.65], [0.96, 8.97, 50.01], [-0.55, 10.84, 49.43], [-2.03, 6.46, 48.75], [-3.59, 8.37, 48.09], [-2.02, 10.27, 47.43], [-0.53, 5.91, 46.75], [0.96, 7.79, 46.14], [-0.45, 9.72, 45.51], [-2.02, 5.33, 44.87], [2.46, 7.22, 44.26], [-2.03, 9.18, 43.58], [-0.61, 4.76, 42.92], [0.96, 6.67, 42.27], [-0.53, 8.63, 41.59], [0.96, 10.51, 40.98], [2.53, 6.12, 40.34], [-2.02, 8.05, 39.7], [-3.5, 9.94, 39.09], [0.95, 5.58, 38.41], [-0.61, 7.48, 37.75], [0.96, 9.39, 37.1], [2.45, 5.03, 36.42], [-2.02, 6.91, 35.81], [-3.43, 8.84, 35.17], [-2.02, 10.77, 34.53], [-0.5, 6.36, 33.93], [1.18, 8.16, 33.14], [-0.57, 10.06, 32.65], [-2.31, 5.87, 32.24], [2.39, 7.69, 30.93], [-2.21, 9.64, 30.89], [-0.74, 5.32, 30.25], [0.63, 7.16, 29.21], [-0.99, 9.15, 28.78], [-2.12, 4.27, 52.94], [8.04, 5.71, 53.56], [3.65, 7.05, 52.19], [2.59, 9.41, 51.85], [7.01, 5.12, 51.44], [5.56, 7.0, 50.65], [-2.02, 2.65, 50.01], [-3.53, 4.52, 49.43], [3.93, 6.46, 48.75], [2.37, 8.37, 48.09], [-5.0, 3.95, 47.43], [5.43, 5.91, 46.75], [-2.02, 1.47, 46.14], [-3.43, 3.4, 45.51], [3.94, 5.33, 44.87], [-0.52, 0.89, 44.26], [3.93, 9.18, 43.58], [5.35, 4.76, 42.92], [6.92, 6.67, 42.27], [5.43, 8.63, 41.59], [-2.02, 4.19, 40.98], [8.49, 6.12, 40.34], [3.94, 8.05, 39.7], [2.46, 9.94, 39.09], [6.91, 5.58, 38.41], [5.35, 7.48, 37.75], [-2.02, 3.07, 37.1], [-0.53, 11.35, 36.42], [3.94, 6.91, 35.81], [2.53, 8.84, 35.17], [-5.0, 4.45, 34.53], [5.4, 6.29, 33.88], [-2.04, 1.92, 33.28], [-3.64, 3.75, 32.57], [4.07, 5.91, 31.71], [-0.23, 1.39, 31.52], [4.07, 9.48, 30.5], [5.77, 5.34, 29.9], [7.72, 6.92, 29.45], [-2.86, 2.77, 29.01]], "relaxed_positions_A": [[4.47, 4.61, 7.05], [-4.47, 8.03, 7.04], [-2.24, 9.48, 6.92], [-2.23, 7.93, 9.16], [-2.23, 11.04, 9.16], [-4.47, 6.32, 9.14], [4.47, 4.74, 11.42], [-4.47, 7.9, 11.42], [-2.24, 9.48, 11.42], [-2.24, 7.9, 13.65], [6.71, 4.74, 13.65], [-4.47, 6.32, 13.65], [4.47, 4.74, 15.89], [-4.47, 7.9, 15.89], [-2.24, 9.48, 15.89], [-2.24, 7.9, 18.12], [6.71, 4.74, 18.12], [-4.47, 6.32, 18.12], [4.47, 4.74, 20.36], [-4.47, 7.9, 20.36], [-2.24, 9.48, 20.36], [-2.24, 7.91, 22.6], [-2.22, 11.06, 22.6], [-4.47, 6.32, 22.62], [4.48, 4.75, 24.76], [-4.44, 7.95, 24.84], [-2.23, 9.51, 24.87], [-2.08, 7.82, 26.97], [6.59, 4.74, 27.31], [-4.32, 6.35, 27.05], [-0.0, 4.61, 7.05], [-0.0, 1.7, 7.04], [2.23, 3.16, 6.92], [2.24, 1.61, 9.16], [2.24, 4.72, 9.16], [-8.94, 6.32, 9.14], [0.0, 4.74, 11.42], [0.0, 1.58, 11.42], [2.24, 3.16, 11.42], [2.24, 1.58, 13.65], [2.24, 4.74, 13.65], [0.0, 0.0, 13.65], [0.0, 4.74, 15.89], [0.0, 1.58, 15.89], [2.24, 3.16, 15.89], [2.24, 1.58, 18.12], [2.24, 4.74, 18.12], [0.0, 0.0, 18.12], [0.0, 4.74, 20.36], [0.0, 1.58, 20.36], [2.24, 3.16, 20.36], [-6.71, 7.88, 22.6], [2.24, 4.73, 22.57], [-0.01, 12.64, 22.62], [0.03, 4.66, 24.76], [-0.08, 1.62, 24.83], [2.24, 3.11, 24.79], [2.13, 1.57, 26.99], [2.39, 4.67, 27.06], [-0.1, 0.1, 27.13], [-0.0, 10.93, 7.05], [-0.0, 8.03, 7.04], [2.23, 9.48, 6.92], [2.24, 7.93, 9.16], [2.24, 11.04, 9.16], [0.0, 6.32, 9.14], [0.0, 11.06, 11.42], [0.0, 7.9, 11.42], [2.24, 9.48, 11.42], [2.24, 7.9, 13.65], [-6.71, 4.74, 13.65], [0.0, 6.32, 13.65], [0.0, 11.06, 15.89], [0.0, 7.9, 15.89], [2.24, 9.48, 15.89], [2.24, 7.9, 18.12], [-6.71, 4.74, 18.12], [0.0, 6.32, 18.12], [0.0, 11.06, 20.36], [0.0, 7.9, 20.36], [2.24, 9.48, 20.36], [2.23, 7.9, 22.57], [-6.71, 4.76, 22.64], [0.01, 6.33, 22.58], [-0.08, 11.1, 24.93], [0.02, 7.96, 24.75], [2.22, 9.61, 24.95], [2.35, 7.69, 26.72], [-6.74, 4.86, 27.35], [0.12, 6.23, 26.85], [-4.47, 4.61, 7.05], [4.47, 8.03, 7.04], [-2.24, 3.16, 6.92], [-2.23, 1.61, 9.16], [-2.23, 4.72, 9.16], [4.47, 6.32, 9.14], [-4.47, 4.74, 11.42], [4.47, 7.9, 11.42], [-2.24, 3.16, 11.42], [6.71, 7.9, 13.65], [-2.24, 4.74, 13.65], [4.47, 6.32, 13.65], [-4.47, 4.74, 15.89], [4.47, 7.9, 15.89], [-2.24, 3.16, 15.89], [-2.24, 1.58, 18.12], [-2.24, 4.74, 18.12], [4.47, 6.32, 18.12], [-4.47, 4.74, 20.36], [4.47, 7.9, 20.36], [-2.24, 3.16, 20.36], [-2.22, 1.59, 22.57], [-2.25, 4.75, 22.59], [4.47, 6.32, 22.51], [-4.42, 4.72, 24.91], [4.48, 7.9, 24.68], [-2.24, 3.22, 24.8], [6.43, 7.93, 26.85], [-2.01, 4.82, 27.89], [4.44, 6.28, 26.85], [3.8, 4.26, 52.97], [-3.92, 5.7, 53.58], [0.63, 0.72, 52.22], [-0.42, 3.08, 51.88], [-4.95, 5.11, 51.46], [-6.4, 6.99, 50.68], [-5.04, 8.96, 50.04], [2.4, 4.51, 49.46], [-8.02, 6.45, 48.77], [-0.64, 2.03, 48.12], [0.92, 3.94, 47.46], [-6.53, 5.9, 46.78], [-5.04, 7.78, 46.17], [2.5, 3.39, 45.53], [0.92, 11.64, 44.9], [-3.54, 7.21, 44.29], [0.92, 2.85, 43.61], [-6.6, 4.75, 42.95], [-5.04, 6.66, 42.29], [2.41, 2.3, 41.61], [3.9, 4.18, 41.01], [-3.46, 6.11, 40.37], [0.92, 1.72, 39.73], [-0.56, 3.6, 39.12], [-5.04, 5.57, 38.44], [-6.6, 7.47, 37.78], [3.9, 3.06, 37.13], [-3.55, 5.02, 36.45], [-8.02, 6.9, 35.84], [-0.48, 2.51, 35.2], [0.92, 4.44, 34.56], [-6.55, 6.28, 33.94], [-5.28, 8.41, 33.46], [2.39, 4.08, 32.62], [1.08, 11.78, 31.86], [-3.73, 7.76, 31.48], [0.86, 3.44, 30.78], [-6.38, 5.03, 29.88], [-4.86, 7.11, 29.4], [2.54, 2.99, 28.99], [0.82, 10.58, 52.97], [2.04, 5.7, 53.58], [-2.35, 7.04, 52.22], [-3.4, 9.4, 51.88], [1.01, 5.11, 51.46], [-0.44, 6.99, 50.68], [0.92, 8.96, 50.04], [-0.58, 10.83, 49.46], [-2.06, 6.45, 48.77], [-3.62, 8.36, 48.12], [-2.06, 10.26, 47.46], [-0.57, 5.9, 46.78], [0.92, 7.78, 46.17], [-0.48, 9.71, 45.53], [-2.06, 5.32, 44.9], [2.42, 7.21, 44.29], [-2.06, 9.17, 43.61], [-0.64, 4.75, 42.95], [0.92, 6.66, 42.29], [-0.57, 8.62, 41.61], [0.92, 10.5, 41.01], [2.5, 6.11, 40.37], [-2.06, 8.04, 39.73], [-3.54, 9.93, 39.12], [0.92, 5.57, 38.44], [-0.64, 7.47, 37.78], [0.92, 9.38, 37.13], [2.41, 5.02, 36.45], [-2.06, 6.9, 35.84], [-3.46, 8.83, 35.2], [-2.06, 10.76, 34.56], [-0.53, 6.36, 33.98], [1.14, 8.18, 33.14], [-0.6, 10.07, 32.69], [-2.25, 5.81, 32.2], [2.37, 7.7, 30.97], [-2.23, 9.64, 30.9], [-0.72, 5.26, 30.23], [0.63, 7.14, 29.23], [-0.99, 9.13, 28.82], [-2.16, 4.26, 52.97], [8.0, 5.7, 53.58], [3.61, 7.04, 52.22], [2.56, 9.4, 51.88], [6.97, 5.11, 51.46], [5.52, 6.99, 50.68], [-2.06, 2.64, 50.04], [-3.56, 4.51, 49.46], [3.9, 6.45, 48.77], [2.34, 8.36, 48.12], [-5.04, 3.94, 47.46], [5.4, 5.9, 46.78], [-2.06, 1.46, 46.17], [-3.46, 3.39, 45.53], [3.9, 5.32, 44.9], [-0.56, 0.88, 44.29], [3.9, 9.17, 43.61], [5.32, 4.75, 42.95], [6.88, 6.66, 42.29], [5.4, 8.62, 41.61], [-2.06, 4.18, 41.01], [8.46, 6.11, 40.37], [3.9, 8.04, 39.73], [2.42, 9.93, 39.12], [6.88, 5.57, 38.44], [5.32, 7.47, 37.78], [-2.06, 3.06, 37.13], [-0.57, 11.34, 36.45], [3.9, 6.9, 35.84], [2.5, 8.83, 35.2], [-5.04, 4.44, 34.56], [5.37, 6.29, 33.92], [-2.06, 1.9, 33.25], [-3.67, 3.75, 32.61], [4.03, 5.9, 31.72], [-0.23, 1.37, 31.55], [4.07, 9.47, 30.51], [5.75, 5.36, 29.94], [7.71, 6.92, 29.46], [-2.84, 2.75, 29.04]], "largest_force_eV_per_A": 0.017}, "notes_on_the_results": {"warnings": ["In r²SCAN's narrower gaps the two crystals' bands overlap, so charge that passes between them may make the offsets too small."]}, "run_times": ["structure search with the learned potential PET-MAD and D3 (240 atoms): 516 s on 16 vCPUs (AMD EPYC).", "r²SCAN+rVV10 potentials and edges of a bulk crystal in our DFT code, 2 runs (3 to 8 atoms): 5 to 7 s each on 16 vCPUs (AMD EPYC).", "HSE06 band edges of a bulk crystal in our DFT code, 2 runs (3 to 8 atoms): 7 to 20 s each on 16 vCPUs (AMD EPYC).", "r²SCAN+rVV10 relaxation of a slab in our DFT code, 5 runs (120 to 240 atoms): 108 to 1,566 s each on 16 vCPUs (Intel Xeon).", "r²SCAN+rVV10 single point of a slab in our DFT code, 5 runs (120 to 240 atoms): 58 to 401 s each on 16 vCPUs (Intel Xeon)."]}